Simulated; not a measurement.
{"material": "P6₃/mmc Ti₂AlC(0001) on Cmc2₁ Si₂N₂O(110)", "family": "metals on semiconductors and insulators", "design": {"substrate": "Si2N2O", "film": "Ti2AlC", "fit": 1}, "method": "One abrupt interface between two stoichiometric slabs in vacuum, at 0 K, with the film strained to the substrate. Indices are on the axes of each space group's standard setting. Each crystal was relaxed beforehand in r²SCAN+rVV10 in VASP. The learned potential PET-MAD ranked its faces and endings, and with D3 chose the arrangement, and but for magnetic metals and some other magnets set the film's thinning and inner displacements and each slab's far face, which DFT holds as they are. r²SCAN+rVV10 in our DFT code (PAW, 480 eV, dipole correction) relaxed up to 6 Å on each side of the interface, and the same atoms of each slab alone, for up to three pairs of endings. The values are those of the pair with the highest work of separation less the cost of its two cuts, which is the potential's less what the bare slabs gain in DFT. Band edges are those of the unstrained bulk crystals in HSE06, plus any spin–orbit shift from r²SCAN in VASP, lined up by the atoms' potentials in each slab's middle, and followed to the interface along any field there.", "check_against_measurements": {"summary": "The barriers were compared with published measurements on 249 pairs, whatever face was measured and with a pair's two barriers related by its measured gap, and were 0.45 eV off for electrons and 0.53 for holes (root mean square), with the largest misses on wide gaps. Their differences between two substrates under one metal beat predicting none, though for electrons only narrowly without the gaps of over 5 eV, but those between two metals on one substrate didn't: they were 0.44 eV off against 0.38, though 70% of those measured at 0.2 eV or more had the right sign. The works were compared with those of 62 pairs, mostly from liquid drops on ceramics or glass and then raised by 28% (the median by which the solid metals' calculated surface energies exceed their liquids' measured surface tensions), and were 0.76 J/m² too high on average, most of all on nitrides, SiC and diamond, and their differences were worse than predicting none (1.04 against 0.54 J/m²). The dipole is unchecked. Where two metals' barriers were calculated to differ by 0.65 eV or more, the measured difference was typically a third of that, so a ranking of metals is the calculation's, and may not hold in real contacts. The 25 electron barriers that were calculated at 0.6 eV or less, with 1.5 eV or more for holes, were 0.5 eV too low on average. About a fifth of the library was added after this comparison: most of its magnets, ordered alloys and semimetals, every crystal of over 24 atoms, and those with Pr, Nd or a noble gas. Eleven electron barriers with those metals, seven of them Cr's, were then 0.77 eV off, or 0.43 without Cr on BN, which was 2.2 eV too low. Three more were stopped unfinished.", "properties": {"electron barrier": {"bar": "missed, with an error in a change of substrate of 0.63 eV, against a bar of 0.40 and 1.31 for predicting no change", "least_change_taken_as_resolved": "0.65 eV"}, "hole barrier": {"bar": "missed, with an error in a change of substrate of 0.80 eV, against a bar of 0.40 and 1.71 for predicting no change", "least_change_taken_as_resolved": "0.8 eV"}}, "failed": {"a barrier's change between two metals on one substrate": "an error of 0.44 eV, against a bar of 0.40 and 0.38 for predicting no change", "work of separation": "an error in a change of 1.04 J/m², against a bar of 0.45 and 0.54 for predicting no change"}}, "known_limit": "Against measurements of liquid metals on crystals with a gap, this method's works of separation did worse than predicting no change. They are those of ideal, clean faces, and can be many times the measured ones, above all on diamond, SiC and nitrides.", "warnings": ["Nothing tests how far the two crystals would react in time, or whether this interface could be grown. Other faces, endings or oxygen contents can give very different values."], "substrate": {"formula": "Si2N2O", "space_group": "Cmc2_1", "lattice_lengths_A": [8.874, 5.489, 4.849], "face": "(110)", "cells_in_the_ending": 1, "outer_planes_before_relaxing": "SiN, O at 0.6 Å, N at 1.2 Å, Si₂ at 1.6 Å", "on_the_relaxed_bare_face": "each element's outermost atom lies at a depth of 0.0 Å for N, 0.4 Å for Si and 0.5 Å for O", "hse06_gap_eV": 6.65, "r2scan_rvv10_gap_without_spin_orbit_coupling_eV": 5.54, "spin_orbit_coupling_included": false, "bare_ionisation_energy_eV": 7.83, "bare_electron_affinity_eV": 1.18}, "film": {"formula": "Ti2AlC", "space_group": "P6_3/mmc", "lattice_lengths_A": [3.052, 3.052, 13.682], "face": "(0001)", "cells_in_the_ending": 1, "outer_planes_before_relaxing": "Ti, C at 1.1 Å, Ti at 2.3 Å", "on_the_relaxed_bare_face": "each element's outermost atom lies at a depth of 0.0 Å for Ti, 1.2 Å for C and 4.6 Å for Al", "note": "The lattice lengths are the unstrained crystal's, and the bare levels the strained film's.", "bare_work_function_eV": 4.75}, "fit": "10 cells of Ti₂AlC(0001) on 3 of Si₂N₂O(110), with [1-100] along [1-10], in 75.9 Å² and 200 atoms; the film is strained by −1.3% and −4.7% in the plane and +1.7% along its normal", "values": {"electron_barrier_eV": 2.81, "hole_barrier_eV": 3.84, "work_of_separation_J_per_m2": 3.1, "shortest_distance_across_A": 2.06, "interface_dipole_eV": 0.76}, "standard_errors": {}, "definitions": {"electron_barrier_eV": "The substrate's conduction edge less the Fermi level.", "hole_barrier_eV": "The Fermi level less the substrate's valence edge.", "work_of_separation_J_per_m2": "The energy to part the interface into two relaxed slabs, with the film still strained.", "shortest_distance_across_A": "The shortest distance between an atom of the substrate and one of the film.", "interface_dipole_eV": "How far joining raises the film's levels against the substrate's, from where a common vacuum level puts them."}, "search": ["the learned potential PET-MAD, with D3's dispersion, relaxed 32 placings of 2 pairs of endings, and has a work of separation of 3.49 J/m² for this one", "Si₂N₂O ends, before relaxing and in one cell of its face, in SiN, O at 0.6 Å, N at 1.2 Å, Si₂ at 1.6 Å", "Ti₂AlC ends, before relaxing and in one cell of its face, in Ti, C at 1.1 Å, Ti at 2.3 Å"], "other_endings": [], "bonding": "shortest distance across 2.06 Å (Ti–N, the film's atom first); contacts within 1.17 times their covalent radii and 0.7 Å of both atoms' shortest: Ti–N 7.9 per nm² at 2.06–2.56 Å, Ti–O 4.0 per nm² at 2.37–2.61 Å, Ti–Si 11.9 per nm² at 2.45–2.92 Å", "structure": {"cell_A": [[0.0, 5.217, 0.0], [-14.547, 0.0, 0.0], [0.0, 0.0, 44.8]], "symbols": "N Si O N Si Si N O Si N N Si O N Si Si N O Si N N Si O N Si Si N O Si N N Si O N Si Si N O Si N N Si O N Si Si N O Si N N Si O N Si Si N O Si N N Si O N Si Si N O Si N N Si O N Si Si N O Si N N Si O N Si Si N O Si N N Si O N Si Si N O Si N N Si O N Si Si N O Si N N Si O N Si Si N O Si N Al Ti C Ti Al Ti C Ti Al Ti C Ti Al Ti C Ti Al Ti C Ti Al Ti C Ti Al Ti C Ti Al Ti C Ti Al Ti C Ti Al Ti C Ti Al Ti C Ti Al Ti C Ti Al Ti C Ti Al Ti C Ti Al Ti C Ti Al Ti C Ti Al Ti C Ti Al Ti C Ti Al Ti C Ti Al Ti C Ti", "substrate_atoms": 120, "positions_from_the_learned_potential_A": [[-8.97, 2.26, 7.19], [-7.47, 2.62, 7.6], [-6.88, 4.1, 7.71], [-6.52, 1.46, 8.35], [-4.82, 1.68, 8.59], [-7.27, 0.01, 8.87], [-8.95, 0.19, 9.15], [-9.48, 2.77, 9.82], [-4.85, 4.31, 10.27], [-6.53, 4.71, 10.33], [-8.95, 4.51, 11.81], [-7.28, 4.88, 11.87], [-7.02, 1.17, 12.4], [-6.52, 3.77, 12.97], [-4.85, 4.01, 13.28], [-7.27, 2.33, 13.52], [-8.95, 2.56, 13.84], [-9.44, 5.16, 14.4], [-4.85, 1.45, 14.93], [-6.52, 1.84, 15.0], [-8.95, 1.61, 16.47], [-7.27, 1.99, 16.54], [-7.02, 3.5, 17.07], [-6.52, 0.89, 17.63], [-4.85, 1.12, 17.95], [-7.27, 4.66, 18.19], [-8.95, 4.89, 18.5], [-9.44, 2.27, 19.06], [-4.86, 3.79, 19.59], [-6.53, 4.17, 19.69], [-8.96, 3.96, 21.15], [-7.27, 4.31, 21.24], [-7.04, 0.61, 21.8], [-6.53, 3.22, 22.38], [-4.84, 3.42, 22.62], [-7.29, 1.74, 22.93], [-8.97, 2.03, 23.16], [-9.51, 4.58, 23.81], [-4.86, 0.92, 24.22], [-6.6, 1.2, 24.42], [-4.12, 2.26, 7.19], [-2.62, 2.62, 7.6], [-2.03, 4.1, 7.71], [-1.67, 1.46, 8.35], [-14.52, 1.68, 8.59], [-2.42, 0.01, 8.87], [-4.1, 0.19, 9.15], [-4.63, 2.77, 9.82], [-0.0, 4.31, 10.27], [-1.68, 4.71, 10.33], [-4.1, 4.51, 11.81], [-2.43, 4.88, 11.87], [-2.17, 1.17, 12.4], [-1.68, 3.77, 12.97], [-0.0, 4.01, 13.28], [-2.43, 2.33, 13.52], [-4.1, 2.56, 13.84], [-4.59, 5.16, 14.4], [-0.0, 1.45, 14.93], [-1.68, 1.84, 15.0], [-4.1, 1.61, 16.47], [-2.43, 1.99, 16.54], [-2.17, 3.5, 17.07], [-1.68, 0.89, 17.63], [-0.0, 1.12, 17.95], [-2.43, 4.66, 18.19], [-4.1, 4.89, 18.5], [-4.59, 2.27, 19.06], [-0.01, 3.79, 19.57], [-1.69, 4.16, 19.67], [-4.12, 3.96, 21.15], [-2.43, 4.29, 21.22], [-2.13, 0.55, 21.81], [-1.69, 3.17, 22.32], [-0.0, 3.33, 22.5], [-2.37, 1.7, 22.92], [-4.06, 1.97, 23.11], [-4.54, 4.54, 23.82], [-14.42, 0.78, 24.07], [-1.55, 1.21, 24.41], [-13.82, 2.26, 7.19], [-12.32, 2.62, 7.6], [-11.73, 4.1, 7.71], [-11.37, 1.46, 8.35], [-9.67, 1.68, 8.59], [-12.12, 0.01, 8.87], [-13.8, 0.19, 9.15], [-14.33, 2.77, 9.82], [-9.7, 4.31, 10.27], [-11.38, 4.71, 10.33], [-13.8, 4.51, 11.81], [-12.13, 4.88, 11.87], [-11.87, 1.17, 12.4], [-11.37, 3.77, 12.97], [-9.7, 4.01, 13.28], [-12.12, 2.33, 13.52], [-13.8, 2.56, 13.84], [-14.29, 5.16, 14.4], [-9.7, 1.45, 14.93], [-11.37, 1.84, 15.0], [-13.8, 1.61, 16.47], [-12.12, 1.99, 16.54], [-11.87, 3.5, 17.07], [-11.37, 0.89, 17.63], [-9.7, 1.12, 17.95], [-12.12, 4.66, 18.19], [-13.8, 4.89, 18.5], [-14.29, 2.27, 19.06], [-9.69, 3.78, 19.58], [-11.37, 4.1, 19.63], [-13.81, 3.98, 21.11], [-12.13, 4.33, 21.13], [-11.79, 0.65, 21.49], [-11.41, 3.24, 22.28], [-9.74, 3.47, 22.59], [-12.15, 1.72, 22.66], [-13.86, 1.82, 22.82], [-14.23, 4.35, 23.78], [-9.88, 0.97, 24.16], [-11.57, 1.15, 24.13], [-5.73, 3.74, 37.61], [-7.19, 4.63, 35.35], [-5.74, 0.29, 34.17], [-5.74, 3.77, 33.0], [-7.19, 4.65, 30.72], [-5.73, 3.76, 28.49], [-5.73, 0.26, 27.32], [-7.15, 4.7, 26.08], [-8.64, 3.74, 37.61], [-10.1, 4.63, 35.35], [-8.64, 0.29, 34.17], [-8.64, 3.77, 33.0], [-10.1, 4.65, 30.72], [-8.64, 3.77, 28.46], [-8.61, 0.28, 27.28], [-10.03, 4.57, 26.12], [-7.19, 1.13, 37.61], [-8.64, 2.02, 35.35], [-7.19, 2.89, 34.17], [-7.19, 1.16, 33.0], [-8.65, 2.04, 30.72], [-7.19, 1.16, 28.49], [-7.19, 2.92, 27.32], [-8.58, 1.99, 26.13], [-11.55, 3.74, 37.61], [-13.01, 4.63, 35.35], [-11.55, 0.29, 34.17], [-11.55, 3.77, 33.0], [-13.01, 4.65, 30.72], [-11.56, 3.77, 28.39], [-11.53, 0.28, 27.2], [-13.03, 4.72, 26.0], [-10.1, 1.13, 37.61], [-11.55, 2.02, 35.35], [-10.1, 2.89, 34.17], [-10.1, 1.16, 33.0], [-11.56, 2.04, 30.72], [-10.09, 1.15, 28.44], [-10.07, 2.87, 27.27], [-11.5, 1.98, 26.04], [-14.46, 3.74, 37.61], [-1.37, 4.63, 35.35], [-14.46, 0.29, 34.17], [-14.46, 3.77, 33.0], [-1.37, 4.65, 30.72], [-14.46, 3.77, 28.4], [-14.48, 0.29, 27.26], [-1.41, 4.7, 26.08], [-13.01, 1.13, 37.61], [-14.46, 2.02, 35.35], [-13.01, 2.89, 34.17], [-13.01, 1.16, 33.0], [-14.46, 2.04, 30.72], [-13.0, 1.18, 28.4], [-13.0, 2.92, 27.16], [-14.53, 2.03, 26.17], [-2.82, 3.74, 37.61], [-4.28, 4.63, 35.35], [-2.83, 0.29, 34.17], [-2.83, 3.77, 33.0], [-4.28, 4.65, 30.72], [-2.82, 3.76, 28.46], [-2.84, 0.28, 27.27], [-4.28, 4.55, 26.15], [-1.37, 1.13, 37.61], [-2.83, 2.02, 35.35], [-1.37, 2.89, 34.17], [-1.37, 1.16, 33.0], [-2.83, 2.04, 30.72], [-1.38, 1.17, 28.45], [-1.42, 2.91, 27.25], [-2.86, 1.95, 26.07], [-4.28, 1.13, 37.61], [-5.73, 2.02, 35.35], [-4.28, 2.89, 34.17], [-4.28, 1.16, 33.0], [-5.74, 2.04, 30.72], [-4.26, 1.14, 28.49], [-4.27, 2.86, 27.33], [-5.75, 2.0, 26.26]], "relaxed_positions_A": [[-8.97, 2.26, 7.19], [-7.47, 2.62, 7.6], [-6.88, 4.1, 7.71], [-6.52, 1.46, 8.35], [-4.82, 1.68, 8.59], [-7.27, 0.01, 8.87], [-8.95, 0.19, 9.15], [-9.48, 2.77, 9.82], [-4.85, 4.31, 10.27], [-6.53, 4.71, 10.33], [-8.95, 4.51, 11.81], [-7.28, 4.88, 11.87], [-7.02, 1.17, 12.4], [-6.52, 3.77, 12.97], [-4.85, 4.01, 13.28], [-7.27, 2.33, 13.52], [-8.95, 2.56, 13.84], [-9.44, 5.16, 14.4], [-4.85, 1.45, 14.93], [-6.52, 1.84, 15.0], [-8.95, 1.61, 16.47], [-7.27, 1.99, 16.54], [-7.02, 3.5, 17.07], [-6.52, 0.89, 17.63], [-4.85, 1.12, 17.95], [-7.27, 4.66, 18.19], [-8.95, 4.89, 18.5], [-9.44, 2.27, 19.06], [-4.85, 3.79, 19.6], [-6.53, 4.17, 19.68], [-8.96, 3.97, 21.15], [-7.27, 4.31, 21.24], [-7.0, 0.59, 21.81], [-6.52, 3.19, 22.35], [-4.83, 3.42, 22.62], [-7.27, 1.73, 22.94], [-8.97, 2.0, 23.11], [-9.52, 4.57, 23.79], [-4.84, 0.93, 24.25], [-6.57, 1.21, 24.44], [-4.12, 2.26, 7.19], [-2.62, 2.62, 7.6], [-2.03, 4.1, 7.71], [-1.67, 1.46, 8.35], [-14.52, 1.68, 8.59], [-2.42, 0.01, 8.87], [-4.1, 0.19, 9.15], [-4.63, 2.77, 9.82], [-0.0, 4.31, 10.27], [-1.68, 4.71, 10.33], [-4.1, 4.51, 11.81], [-2.43, 4.88, 11.87], [-2.17, 1.17, 12.4], [-1.68, 3.77, 12.97], [-0.0, 4.01, 13.28], [-2.43, 2.33, 13.52], [-4.1, 2.56, 13.84], [-4.59, 5.16, 14.4], [-0.0, 1.45, 14.93], [-1.68, 1.84, 15.0], [-4.1, 1.61, 16.47], [-2.43, 1.99, 16.54], [-2.17, 3.5, 17.07], [-1.68, 0.89, 17.63], [-0.0, 1.12, 17.95], [-2.43, 4.66, 18.19], [-4.1, 4.89, 18.5], [-4.59, 2.27, 19.06], [-0.01, 3.79, 19.58], [-1.69, 4.16, 19.67], [-4.11, 3.97, 21.16], [-2.42, 4.29, 21.23], [-2.1, 0.54, 21.85], [-1.68, 3.16, 22.31], [0.01, 3.33, 22.53], [-2.37, 1.7, 22.95], [-4.08, 1.94, 23.07], [-4.55, 4.54, 23.82], [-14.43, 0.79, 24.14], [-1.57, 1.23, 24.46], [-13.82, 2.26, 7.19], [-12.32, 2.62, 7.6], [-11.73, 4.1, 7.71], [-11.37, 1.46, 8.35], [-9.67, 1.68, 8.59], [-12.12, 0.01, 8.87], [-13.8, 0.19, 9.15], [-14.33, 2.77, 9.82], [-9.7, 4.31, 10.27], [-11.38, 4.71, 10.33], [-13.8, 4.51, 11.81], [-12.13, 4.88, 11.87], [-11.87, 1.17, 12.4], [-11.37, 3.77, 12.97], [-9.7, 4.01, 13.28], [-12.12, 2.33, 13.52], [-13.8, 2.56, 13.84], [-14.29, 5.16, 14.4], [-9.7, 1.45, 14.93], [-11.37, 1.84, 15.0], [-13.8, 1.61, 16.47], [-12.12, 1.99, 16.54], [-11.87, 3.5, 17.07], [-11.37, 0.89, 17.63], [-9.7, 1.12, 17.95], [-12.12, 4.66, 18.19], [-13.8, 4.89, 18.5], [-14.29, 2.27, 19.06], [-9.69, 3.78, 19.59], [-11.37, 4.12, 19.63], [-13.81, 3.97, 21.12], [-12.12, 4.31, 21.15], [-11.8, 0.63, 21.55], [-11.4, 3.22, 22.26], [-9.73, 3.45, 22.6], [-12.14, 1.71, 22.71], [-13.85, 1.82, 22.87], [-14.21, 4.38, 23.78], [-9.82, 0.96, 24.21], [-11.51, 1.18, 24.18], [-5.76, 3.74, 37.72], [-7.22, 4.63, 35.46], [-5.77, 0.28, 34.28], [-5.77, 3.77, 33.11], [-7.22, 4.65, 30.83], [-5.77, 3.75, 28.58], [-5.76, 0.24, 27.37], [-7.18, 4.64, 26.16], [-8.67, 3.74, 37.72], [-10.13, 4.63, 35.46], [-8.68, 0.28, 34.28], [-8.68, 3.77, 33.11], [-10.13, 4.65, 30.83], [-8.68, 3.74, 28.55], [-8.66, 0.25, 27.36], [-10.07, 4.53, 26.16], [-7.22, 1.13, 37.72], [-8.68, 2.02, 35.46], [-7.22, 2.89, 34.28], [-7.22, 1.16, 33.11], [-8.68, 2.04, 30.83], [-7.22, 1.14, 28.56], [-7.21, 2.91, 27.41], [-8.63, 1.99, 26.24], [-11.58, 3.74, 37.72], [-13.04, 4.63, 35.46], [-11.59, 0.28, 34.28], [-11.58, 3.77, 33.11], [-13.04, 4.65, 30.83], [-11.6, 3.74, 28.49], [-11.58, 0.25, 27.28], [-13.06, 4.65, 26.1], [-10.13, 1.13, 37.72], [-11.58, 2.02, 35.46], [-10.13, 2.89, 34.28], [-10.13, 1.16, 33.11], [-11.59, 2.04, 30.83], [-10.14, 1.12, 28.51], [-10.12, 2.85, 27.36], [-11.56, 1.97, 26.09], [-14.49, 3.74, 37.72], [-1.4, 4.63, 35.46], [-14.49, 0.28, 34.28], [-14.49, 3.77, 33.11], [-1.4, 4.65, 30.83], [-14.49, 3.75, 28.52], [-14.51, 0.26, 27.35], [-1.46, 4.64, 26.18], [-13.04, 1.13, 37.72], [-14.49, 2.02, 35.46], [-13.04, 2.89, 34.28], [-13.04, 1.16, 33.11], [-14.5, 2.04, 30.83], [-13.03, 1.15, 28.5], [-13.04, 2.89, 27.27], [-14.56, 2.01, 26.26], [-2.85, 3.74, 37.72], [-4.31, 4.63, 35.46], [-2.86, 0.28, 34.28], [-2.86, 3.77, 33.11], [-4.31, 4.65, 30.83], [-2.85, 3.75, 28.56], [-2.87, 0.25, 27.35], [-4.3, 4.49, 26.17], [-1.4, 1.13, 37.72], [-2.86, 2.02, 35.46], [-1.4, 2.89, 34.28], [-1.4, 1.16, 33.11], [-2.86, 2.04, 30.83], [-1.42, 1.15, 28.54], [-1.45, 2.89, 27.35], [-2.88, 1.98, 26.14], [-4.31, 1.13, 37.72], [-5.77, 2.02, 35.46], [-4.31, 2.89, 34.28], [-4.31, 1.16, 33.11], [-5.77, 2.04, 30.83], [-4.3, 1.12, 28.56], [-4.31, 2.85, 27.42], [-5.79, 2.01, 26.28]], "largest_force_eV_per_A": 0.046}, "run_times": ["structure search with the learned potential PET-MAD and D3 (200 atoms): 445 s on 16 vCPUs (AMD EPYC).", "r²SCAN+rVV10 potentials and edges of a bulk crystal in our DFT code (10 atoms): 12 s on 16 vCPUs (AMD EPYC).", "HSE06 band edges of a bulk crystal in our DFT code (10 atoms): 7 s on 16 vCPUs (AMD EPYC).", "r²SCAN+rVV10 relaxation of a slab in our DFT code, 3 runs (80 to 200 atoms): 107 to 1,548 s each on 16 vCPUs (AMD EPYC, Intel Xeon).", "r²SCAN+rVV10 single point of a slab in our DFT code, 3 runs (80 to 200 atoms): 64 to 720 s each on 16 vCPUs (AMD EPYC, Intel Xeon)."]}